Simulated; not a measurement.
{"material": "I4₁/amd BaCu₂O₂(001) on Pm-3m BaZrO₃(100)", "family": "junctions of semiconductors and insulators", "design": {"substrate": "BaZrO3", "film": "BaCu2O2", "fit": 1}, "method": "One abrupt interface between two stoichiometric slabs in vacuum, at 0 K, with the film strained to the substrate. Indices are on the axes of each space group's standard setting. Each crystal was relaxed beforehand in r²SCAN+rVV10 in VASP. The learned potential PET-MAD ranked its faces and endings, and with D3 chose the arrangement, and but for magnetic metals and some other magnets set the film's thinning and inner displacements and each slab's far face, which DFT holds as they are. r²SCAN+rVV10 in our DFT code (PAW, 480 eV, dipole correction) relaxed up to 6 Å on each side of the interface, and the same atoms of each slab alone, for up to three pairs of endings. The values are those of the pair with the highest work of separation less the cost of its two cuts, which is the potential's less what the bare slabs gain in DFT. Band edges are those of the unstrained bulk crystals in HSE06, plus any spin–orbit shift from r²SCAN in VASP, lined up by the atoms' potentials in each slab's middle, and followed to the interface along any field there.", "check_against_measurements": {"summary": "The valence offsets were compared with published measurements on 103 pairs, whatever face was measured, and the conduction offsets on 40, many of them derived from measured gaps. They were 0.91 and 0.93 eV off (root mean square). Half of the valence offsets were within 0.38 eV, but 19 missed by over 1 eV, and the worst by 3.9 eV. Sorted afterwards, those with a face that is said to be made neutral by a partly filled plane, or with a warning of a field, did no better than predicting no change, and those with a gap of over 6 eV were about 1.2 eV off. The work and the dipole are unchecked. About a fifth of the library was added after this comparison: most of its magnets, ordered alloys and semimetals, every crystal of over 24 atoms, and those with Pr, Nd or a noble gas.", "properties": {"valence offset": {"bar": "missed, with a mean error in a change of 0.92 eV, against a bar of 0.35 and 1.76 for predicting no change", "least_change_taken_as_resolved": "0.95 eV"}, "conduction offset": {"bar": "missed, with a mean error in a change of 0.70 eV, against a bar of 0.35 and 1.42 for predicting no change", "least_change_taken_as_resolved": "0.95 eV"}}}, "known_limit": "Our DFT code often warns that a k-mesh, which is shifted off Γ, lacks the crystal's symmetry. For 107 bulk crystals with that warning, the HSE06 gaps were within 0.1 eV of VASP's. Its effect on the slabs is untested.", "warnings": ["Nothing tests how far the two crystals would react in time, or whether this interface could be grown. Other faces, endings or oxygen contents can give very different values."], "caution": "Some of these results are doubtful; see the notes after them.", "substrate": {"formula": "BaZrO3", "space_group": "Pm-3m", "lattice_lengths_A": [4.195, 4.195, 4.195], "face": "(100)", "cells_in_the_ending": 1, "outer_planes_before_relaxing": "ZrO₂, BaO at 2.1 Å", "on_the_relaxed_bare_face": "each element's outermost atom lies at a depth of 0.0 Å for O, 0.0 Å for Zr and 1.9 Å for Ba", "hse06_gap_eV": 4.68, "r2scan_rvv10_gap_without_spin_orbit_coupling_eV": 3.74, "spin_orbit_coupling_included": true, "bare_ionisation_energy_eV": 6.45, "bare_electron_affinity_eV": 1.77}, "film": {"formula": "BaCu2O2", "space_group": "I4_1/amd", "lattice_lengths_A": [5.693, 5.693, 10.027], "face": "(001)", "cells_in_the_ending": 1, "outer_planes_before_relaxing": "Cu, BaO₂ at 1.3 Å, Cu₂ at 2.5 Å (the cut goes through a plane of Cu₂, and leaves it partly filled, with Cu)", "on_the_relaxed_bare_face": "each element's outermost atom lies at a depth of 0.0 Å for O, 0.0 Å for Ba and 0.1 Å for Cu", "note": "The lattice lengths are the unstrained crystal's, and the bare levels the strained film's.", "hse06_gap_eV": 2.58, "r2scan_rvv10_gap_without_spin_orbit_coupling_eV": 1.58, "spin_orbit_coupling_included": true, "bare_ionisation_energy_eV": 4.44, "bare_electron_affinity_eV": 1.86}, "fit": "1 cell of BaCu₂O₂(001) on 2 of BaZrO₃(100), with [010] along [011], in 35.2 Å² and 90 atoms; the film is strained by +4.2% and +4.2% in the plane and −3.1% along its normal", "values": {"valence_offset_eV": 1.19, "conduction_offset_eV": -0.9, "work_of_separation_J_per_m2": 2.34, "shortest_distance_across_A": 2.05, "interface_dipole_eV": -0.81, "alignment": "straddling (type I), with the lower conduction edge in BaCu₂O₂ and the higher valence edge in BaCu₂O₂"}, "standard_errors": {}, "definitions": {"valence_offset_eV": "The film's valence edge less the substrate's.", "conduction_offset_eV": "The film's conduction edge less the substrate's.", "work_of_separation_J_per_m2": "The energy to part the interface into two relaxed slabs, with the film still strained.", "shortest_distance_across_A": "The shortest distance between an atom of the substrate and one of the film.", "interface_dipole_eV": "How far joining raises the film's levels against the substrate's, from where a common vacuum level puts them."}, "search": ["the learned potential PET-MAD, with D3's dispersion, relaxed 32 placings of 2 pairs of endings, and has a work of separation of 2.35 J/m² for this one", "BaZrO₃ ends, before relaxing and in one cell of its face, in ZrO₂, BaO at 2.1 Å", "BaCu₂O₂ ends, before relaxing and in one cell of its face, in Cu, BaO₂ at 1.3 Å, Cu₂ at 2.5 Å (the cut goes through a plane of Cu₂, and leaves it partly filled, with Cu)"], "other_endings": ["in the same DFT with BaZrO₃ ending in BaO, ZrO₂ at 2.1 Å, which ranks 0.72 J/m² behind: valence offset +1.61 eV, conduction offset −0.49 eV, dipole +1.27 eV and work of separation 1.62 J/m², with a bare ionisation energy of 4.78 eV for BaZrO₃ and Cu–O nearest across (its joined cell's furthest atom, of Cu, moved 0.65 Å; less sure, for a rearranged bare slab)"], "bonding": "shortest distance across 2.05 Å (O–Zr, the film's atom first); contacts within 1.17 times their covalent radii and 0.7 Å of both atoms' shortest: O–Zr 5.7 per nm² at 2.05–2.22 Å, Cu–O 5.7 per nm² at 2.19–2.21 Å, Cu–Zr 2.8 per nm² at 2.73 Å, Ba–O 11.4 per nm² at 2.84–2.91 Å", "structure": {"cell_A": [[4.195, 4.195, 0.0], [-4.195, 4.195, 0.0], [0.0, 0.0, 51.2]], "symbols": "Ba O Zr O O Ba O Zr O O Ba O Zr O O Ba O Zr O O Ba O Zr O O Ba O Zr O O Ba O Zr O O Ba O Zr O O Ba O Zr O O Ba O Zr O O Cu O Ba O Cu Cu O Ba O Cu Cu O Ba O Cu Cu O Ba O Cu Cu O Ba O Cu Cu O Ba O Cu Cu O Ba O Cu Cu O Ba O Cu", "substrate_atoms": 50, "positions_from_the_learned_potential_A": [[-4.19, 4.2, 6.72], [2.09, 2.09, 6.57], [-2.1, 6.29, 8.61], [-0.0, 2.09, 8.64], [-2.1, 4.19, 8.64], [0.0, 8.39, 10.79], [-2.1, 6.29, 10.76], [2.1, 2.1, 12.85], [0.0, 2.1, 12.85], [-2.1, 4.19, 12.85], [0.0, 0.0, 14.95], [2.1, 2.1, 14.95], [2.1, 2.1, 17.05], [0.0, 2.1, 17.05], [-2.1, 4.19, 17.05], [0.0, 0.0, 19.15], [2.1, 2.1, 19.15], [2.09, 2.09, 21.24], [0.0, 2.12, 21.22], [-2.12, 4.2, 21.21], [-0.0, 0.0, 23.3], [-2.14, 6.25, 23.35], [2.11, 2.11, 25.42], [0.03, 2.13, 25.48], [-2.03, 4.23, 25.48], [0.01, 4.2, 6.72], [2.09, 6.29, 6.57], [-2.1, 2.1, 8.61], [-0.0, 6.29, 8.64], [2.1, 4.19, 8.64], [0.0, 4.19, 10.79], [2.1, 6.29, 10.76], [2.1, 6.29, 12.85], [0.0, 6.29, 12.85], [2.1, 4.19, 12.85], [0.0, 4.19, 14.95], [2.1, 6.29, 14.95], [2.1, 6.29, 17.05], [0.0, 6.29, 17.05], [2.1, 4.19, 17.05], [0.0, 4.19, 19.15], [2.1, 6.29, 19.15], [2.1, 6.29, 21.24], [-0.0, 6.27, 21.26], [2.12, 4.19, 21.26], [-0.03, 4.17, 23.35], [-2.03, 2.16, 23.33], [2.03, 6.22, 25.43], [0.0, 6.41, 25.32], [2.18, 4.2, 25.32], [1.45, 5.5, 44.53], [-0.12, 4.64, 44.61], [-1.97, 6.23, 44.63], [-3.98, 4.34, 44.22], [-3.03, 3.28, 43.1], [-0.84, 1.09, 43.12], [-1.88, 2.22, 42.12], [0.09, 4.18, 42.07], [-2.01, 6.33, 41.96], [-3.07, 5.27, 40.88], [-0.96, 7.38, 40.88], [-4.13, 4.24, 39.77], [-2.03, 2.14, 39.63], [0.07, 4.24, 39.49], [1.12, 3.19, 38.41], [-0.98, 5.28, 38.42], [-2.03, 6.33, 37.34], [-4.13, 4.24, 37.2], [-2.03, 2.13, 37.06], [1.11, 5.28, 35.99], [-0.98, 3.19, 35.98], [0.06, 4.24, 34.91], [-2.03, 6.33, 34.77], [-4.12, 4.24, 34.63], [-3.08, 3.19, 33.56], [-0.98, 1.09, 33.56], [-2.03, 2.14, 32.48], [0.07, 4.24, 32.34], [-2.03, 6.33, 32.2], [-3.08, 5.28, 31.13], [-0.98, 7.38, 31.13], [-4.13, 4.23, 30.05], [-2.04, 2.16, 29.92], [0.11, 4.3, 29.77], [1.11, 3.22, 28.7], [-0.98, 5.31, 28.71], [2.18, 2.18, 27.63], [0.04, 0.04, 27.39], [-2.03, 2.16, 27.47], [-0.61, 3.58, 26.95]], "relaxed_positions_A": [[-4.19, 4.2, 6.72], [2.09, 2.09, 6.57], [-2.1, 6.29, 8.61], [-0.0, 2.09, 8.64], [-2.1, 4.19, 8.64], [0.0, 8.39, 10.79], [-2.1, 6.29, 10.76], [2.1, 2.1, 12.85], [0.0, 2.1, 12.85], [-2.1, 4.19, 12.85], [0.0, 0.0, 14.95], [2.1, 2.1, 14.95], [2.1, 2.1, 17.05], [0.0, 2.1, 17.05], [-2.1, 4.19, 17.05], [0.0, 0.0, 19.15], [2.1, 2.1, 19.15], [2.09, 2.09, 21.24], [0.0, 2.12, 21.21], [-2.11, 4.2, 21.21], [0.0, 0.0, 23.31], [-2.14, 6.24, 23.35], [2.1, 2.1, 25.43], [0.03, 2.12, 25.46], [-2.04, 4.22, 25.47], [0.01, 4.2, 6.72], [2.09, 6.29, 6.57], [-2.1, 2.1, 8.61], [-0.0, 6.29, 8.64], [2.1, 4.19, 8.64], [0.0, 4.19, 10.79], [2.1, 6.29, 10.76], [2.1, 6.29, 12.85], [0.0, 6.29, 12.85], [2.1, 4.19, 12.85], [0.0, 4.19, 14.95], [2.1, 6.29, 14.95], [2.1, 6.29, 17.05], [0.0, 6.29, 17.05], [2.1, 4.19, 17.05], [0.0, 4.19, 19.15], [2.1, 6.29, 19.15], [2.1, 6.29, 21.24], [-0.0, 6.28, 21.26], [2.12, 4.19, 21.26], [-0.04, 4.16, 23.35], [-2.04, 2.16, 23.33], [2.02, 6.21, 25.43], [-0.0, 6.41, 25.33], [2.18, 4.19, 25.32], [1.46, 5.51, 44.54], [-0.12, 4.65, 44.61], [-1.97, 6.25, 44.63], [-3.98, 4.35, 44.22], [-3.02, 3.29, 43.1], [-0.84, 1.11, 43.13], [-1.87, 2.24, 42.13], [0.09, 4.2, 42.08], [-2.01, 6.34, 41.97], [-3.07, 5.28, 40.89], [-0.96, 7.39, 40.88], [-4.13, 4.25, 39.77], [-2.03, 2.15, 39.63], [0.08, 4.25, 39.49], [1.12, 3.2, 38.42], [-0.97, 5.3, 38.42], [-2.02, 6.35, 37.35], [-4.12, 4.25, 37.21], [-2.02, 2.15, 37.07], [1.12, 5.3, 35.99], [-0.98, 3.2, 35.99], [0.07, 4.25, 34.92], [-2.03, 6.35, 34.78], [-4.12, 4.25, 34.64], [-3.07, 3.2, 33.56], [-0.97, 1.1, 33.56], [-2.02, 2.15, 32.49], [0.07, 4.25, 32.35], [-2.02, 6.34, 32.21], [-3.08, 5.3, 31.13], [-0.98, 7.4, 31.13], [-4.13, 4.25, 30.06], [-2.03, 2.17, 29.92], [0.12, 4.31, 29.78], [1.11, 3.23, 28.71], [-0.97, 5.31, 28.71], [2.17, 2.18, 27.64], [0.03, 0.03, 27.39], [-2.0, 2.17, 27.46], [-0.6, 3.6, 26.99]], "largest_force_eV_per_A": 0.043}, "notes_on_the_results": {"warnings": ["In the slab of BaCu₂O₂, the elements' potentials have shifted from the bulk's by amounts that differ by 0.27 eV, and their mean places its edges.", "BaCu₂O₂'s bare levels, and so the dipole, are those of its partly filled plane, and may be far from a real surface's. So may the line-up, where the crystals hardly bond.", "Alone, the slab of BaCu₂O₂ has rearranged, moving an atom of Cu by 1.2 Å, much as in the joined cell. Its bare levels are that slab's, and the work is measured against it."]}, "run_times": ["structure search with the learned potential PET-MAD and D3 (90 atoms): 191 s on 16 vCPUs (Intel Xeon).", "r²SCAN+rVV10 potentials and edges of a bulk crystal in our DFT code, 2 runs (5 to 10 atoms): 5 to 6 s each on 16 vCPUs (AMD EPYC).", "HSE06 band edges of a bulk crystal in our DFT code, 2 runs (5 to 10 atoms): 5 to 7 s each on 16 vCPUs (AMD EPYC).", "r²SCAN+rVV10 relaxation of a slab in our DFT code, 5 runs (40 to 90 atoms): 33 to 379 s each on 16 vCPUs (AMD EPYC, Intel Xeon).", "r²SCAN+rVV10 single point of a slab in our DFT code, 5 runs (40 to 90 atoms): 19 to 155 s each on 16 vCPUs (AMD EPYC, Intel Xeon)."]}